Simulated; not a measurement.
{"material": "Fm-3m Cu(111) on P4₂/mnm MgF₂(110)", "family": "metals on semiconductors and insulators", "design": {"substrate": "MgF2", "film": "Cu", "fit": 1}, "method": "One abrupt interface between two stoichiometric slabs in vacuum, at 0 K, with the film strained to the substrate. Indices are on the axes of each space group's standard setting. Each crystal was relaxed beforehand in r²SCAN+rVV10 in VASP. The learned potential PET-MAD ranked its faces and endings, and with D3 chose the arrangement, and but for magnetic metals and some other magnets set the film's thinning and inner displacements and each slab's far face, which DFT holds as they are. r²SCAN+rVV10 in our DFT code (PAW, 480 eV, dipole correction) relaxed up to 6 Å on each side of the interface, and the same atoms of each slab alone, for up to three pairs of endings. The values are those of the pair with the highest work of separation less the cost of its two cuts, which is the potential's less what the bare slabs gain in DFT. Band edges are those of the unstrained bulk crystals in HSE06, plus any spin–orbit shift from r²SCAN in VASP, lined up by the atoms' potentials in each slab's middle, and followed to the interface along any field there.", "check_against_measurements": {"summary": "The barriers were compared with published measurements on 249 pairs, whatever face was measured and with a pair's two barriers related by its measured gap, and were 0.45 eV off for electrons and 0.53 for holes (root mean square), with the largest misses on wide gaps. Their differences between two substrates under one metal beat predicting none, though for electrons only narrowly without the gaps of over 5 eV, but those between two metals on one substrate didn't: they were 0.44 eV off against 0.38, though 70% of those measured at 0.2 eV or more had the right sign. The works were compared with those of 62 pairs, mostly from liquid drops on ceramics or glass and then raised by 28% (the median by which the solid metals' calculated surface energies exceed their liquids' measured surface tensions), and were 0.76 J/m² too high on average, most of all on nitrides, SiC and diamond, and their differences were worse than predicting none (1.04 against 0.54 J/m²). The dipole is unchecked. Where two metals' barriers were calculated to differ by 0.65 eV or more, the measured difference was typically a third of that, so a ranking of metals is the calculation's, and may not hold in real contacts. The 25 electron barriers that were calculated at 0.6 eV or less, with 1.5 eV or more for holes, were 0.5 eV too low on average. About a fifth of the library was added after this comparison: most of its magnets, ordered alloys and semimetals, every crystal of over 24 atoms, and those with Pr, Nd or a noble gas. Eleven electron barriers with those metals, seven of them Cr's, were then 0.77 eV off, or 0.43 without Cr on BN, which was 2.2 eV too low. Three more were stopped unfinished.", "properties": {"electron barrier": {"bar": "missed, with an error in a change of substrate of 0.63 eV, against a bar of 0.40 and 1.31 for predicting no change", "least_change_taken_as_resolved": "0.65 eV"}, "hole barrier": {"bar": "missed, with an error in a change of substrate of 0.80 eV, against a bar of 0.40 and 1.71 for predicting no change", "least_change_taken_as_resolved": "0.8 eV"}}, "failed": {"a barrier's change between two metals on one substrate": "an error of 0.44 eV, against a bar of 0.40 and 0.38 for predicting no change", "work of separation": "an error in a change of 1.04 J/m², against a bar of 0.45 and 0.54 for predicting no change"}}, "warnings": ["Nothing tests how far the two crystals would react in time, or whether this interface could be grown. Other faces, endings or oxygen contents can give very different values."], "caution": "Some of these results are doubtful; see the notes after them.", "substrate": {"formula": "MgF2", "space_group": "P4_2/mnm", "lattice_lengths_A": [4.586, 4.586, 3.027], "face": "(110)", "cells_in_the_ending": 1, "outer_planes_before_relaxing": "F, Mg₂F₂ at 1.3 Å, F at 2.6 Å", "on_the_relaxed_bare_face": "each element's outermost atom lies at a depth of 0.0 Å for F and 1.1 Å for Mg", "hse06_gap_eV": 9.63, "r2scan_rvv10_gap_without_spin_orbit_coupling_eV": 8.14, "spin_orbit_coupling_included": false, "bare_ionisation_energy_eV": 11.38, "bare_electron_affinity_eV": 1.75}, "film": {"formula": "Cu", "space_group": "Fm-3m", "lattice_lengths_A": [3.569, 3.569, 3.569], "face": "(111)", "cells_in_the_ending": 1, "outer_planes_before_relaxing": "Cu, Cu at 2.1 Å", "note": "The lattice lengths are the unstrained crystal's, and the bare levels the strained film's.", "bare_work_function_eV": 4.95}, "fit": "11 cells of Cu(111) on 3 of MgF₂(110), with [2-31] along [1-10], in 58.9 Å² and 174 atoms; the film is strained by +1.5% and −4.3% in the plane and +1.1% along its normal", "values": {"electron_barrier_eV": 2.95, "hole_barrier_eV": 6.68, "work_of_separation_J_per_m2": 0.56, "shortest_distance_across_A": 2.11, "interface_dipole_eV": 0.25}, "standard_errors": {}, "definitions": {"electron_barrier_eV": "The substrate's conduction edge less the Fermi level.", "hole_barrier_eV": "The Fermi level less the substrate's valence edge.", "work_of_separation_J_per_m2": "The energy to part the interface into two relaxed slabs, with the film still strained.", "shortest_distance_across_A": "The shortest distance between an atom of the substrate and one of the film.", "interface_dipole_eV": "How far joining raises the film's levels against the substrate's, from where a common vacuum level puts them."}, "search": ["the learned potential PET-MAD, with D3's dispersion, relaxed 32 placings, and has a work of separation of 0.77 J/m² for this one", "MgF₂ ends, before relaxing and in one cell of its face, in F, Mg₂F₂ at 1.3 Å, F at 2.6 Å"], "other_endings": [], "bonding": "shortest distance across 2.11 Å (Cu–F, the film's atom first); contacts within 1.17 times their covalent radii and 0.7 Å of both atoms' shortest: Cu–F 1.7 per nm² at 2.11 Å", "structure": {"cell_A": [[0.0, 6.486, 0.0], [-9.08, 0.0, 0.0], [0.0, 0.0, 44.8]], "symbols": "F Mg Mg F F F F Mg Mg F F F F Mg Mg F F F F Mg Mg F F F F Mg Mg F F F F Mg Mg F F F F Mg Mg F F F F Mg Mg F F F F Mg Mg F F F F Mg Mg F F F F Mg Mg F F F F Mg Mg F F F F Mg Mg F F F F Mg Mg F F F F Mg Mg F F F F Mg Mg F F F F Mg Mg F F F F Mg Mg F F F Cu Cu Cu Cu Cu Cu Cu Cu Cu Cu Cu Cu Cu Cu Cu Cu Cu Cu Cu Cu Cu Cu Cu Cu Cu Cu Cu Cu Cu Cu Cu Cu Cu Cu Cu Cu Cu Cu Cu Cu Cu Cu Cu Cu Cu Cu Cu Cu Cu Cu Cu Cu Cu Cu Cu Cu Cu Cu Cu Cu Cu Cu Cu Cu Cu Cu", "substrate_atoms": 108, "positions_from_the_learned_potential_A": [[-6.06, 0.01, 6.87], [-6.05, 3.24, 8.27], [-4.54, 0.0, 8.02], [-4.54, 2.02, 8.07], [-4.54, 4.47, 8.06], [-6.06, 6.48, 9.43], [-6.05, 3.25, 10.18], [-6.05, 0.0, 11.4], [-4.54, 3.24, 11.48], [-4.54, 5.2, 11.44], [-4.54, 1.29, 11.43], [-6.05, 3.24, 12.73], [-6.05, 0.0, 13.41], [-6.05, 3.24, 14.69], [-4.54, 0.0, 14.69], [-4.54, 1.96, 14.69], [-4.54, 4.52, 14.69], [-6.05, 0.0, 15.97], [-6.05, 3.24, 16.66], [-6.05, 0.0, 17.94], [-4.54, 3.24, 17.94], [-4.54, 5.21, 17.94], [-4.54, 1.28, 17.94], [-6.05, 3.24, 19.22], [-6.05, 0.0, 19.9], [-6.05, 3.24, 21.16], [-4.54, 6.48, 21.17], [-4.54, 1.96, 21.21], [-4.54, 4.53, 21.2], [-6.05, 6.48, 22.49], [-6.05, 3.25, 23.13], [-6.05, 0.0, 24.45], [-4.54, 3.25, 24.4], [-4.54, 5.23, 24.51], [-4.53, 1.26, 24.53], [-6.05, 3.24, 25.62], [-3.03, 0.01, 6.87], [-3.02, 3.24, 8.27], [-1.52, 0.0, 8.02], [-1.51, 2.02, 8.07], [-1.51, 4.47, 8.06], [-3.03, 6.48, 9.43], [-3.03, 3.25, 10.18], [-3.03, 0.0, 11.4], [-1.51, 3.24, 11.48], [-1.51, 5.2, 11.44], [-1.51, 1.29, 11.43], [-3.03, 3.24, 12.73], [-3.03, 0.0, 13.41], [-3.03, 3.24, 14.69], [-1.51, 0.0, 14.69], [-1.51, 1.96, 14.69], [-1.51, 4.52, 14.69], [-3.03, 0.0, 15.97], [-3.03, 3.24, 16.66], [-3.03, 0.0, 17.94], [-1.51, 3.24, 17.94], [-1.51, 5.21, 17.94], [-1.51, 1.28, 17.94], [-3.03, 3.24, 19.22], [-3.03, 0.0, 19.9], [-3.02, 3.24, 21.17], [-1.51, 6.49, 21.17], [-1.51, 1.96, 21.21], [-1.51, 4.53, 21.2], [-3.02, 6.48, 22.49], [-3.02, 3.25, 23.14], [-3.02, 6.48, 24.44], [-1.51, 3.24, 24.44], [-1.5, 5.23, 24.54], [-1.52, 1.26, 24.53], [-3.05, 3.28, 25.66], [-0.0, 0.01, 6.87], [-9.08, 3.24, 8.27], [-7.57, 0.0, 8.02], [-7.56, 2.02, 8.07], [-7.56, 4.47, 8.06], [-0.0, 6.48, 9.43], [-0.0, 3.25, 10.18], [-9.08, 0.0, 11.4], [-7.57, 3.24, 11.48], [-7.57, 5.2, 11.44], [-7.57, 1.29, 11.43], [0.0, 3.24, 12.73], [0.0, 0.0, 13.41], [0.0, 3.24, 14.69], [-7.57, 0.0, 14.69], [-7.57, 1.96, 14.69], [-7.57, 4.52, 14.69], [0.0, 0.0, 15.97], [0.0, 3.24, 16.66], [0.0, 0.0, 17.94], [-7.57, 3.24, 17.94], [-7.57, 5.21, 17.94], [-7.57, 1.28, 17.94], [0.0, 3.24, 19.22], [0.0, 0.0, 19.9], [-0.0, 3.24, 21.17], [-7.57, 0.0, 21.17], [-7.57, 1.96, 21.21], [-7.57, 4.53, 21.2], [-0.0, 6.49, 22.49], [-0.01, 3.24, 23.14], [-9.08, 0.0, 24.44], [-7.57, 3.24, 24.4], [-7.57, 5.23, 24.54], [-7.56, 1.26, 24.5], [-9.05, 3.2, 25.66], [-4.85, 4.49, 37.93], [-3.77, 5.44, 35.88], [-3.51, 4.02, 33.84], [-4.91, 4.36, 31.78], [-3.83, 5.26, 29.72], [-3.54, 3.85, 27.67], [-6.5, 6.26, 37.93], [-5.42, 0.72, 35.88], [-5.16, 5.79, 33.84], [-6.56, 6.12, 31.79], [-5.49, 0.55, 29.75], [-5.21, 5.63, 27.66], [-5.68, 2.14, 37.93], [-4.59, 3.08, 35.88], [-4.34, 1.67, 33.84], [-5.73, 2.01, 31.77], [-4.65, 2.92, 29.7], [-4.41, 1.43, 27.71], [-8.98, 5.67, 37.93], [-7.9, 0.13, 35.88], [-7.64, 5.2, 33.84], [-9.04, 5.54, 31.79], [-7.96, 6.46, 29.75], [-7.69, 5.06, 27.7], [-8.15, 1.55, 37.93], [-7.07, 2.49, 35.88], [-6.81, 1.08, 33.84], [-8.2, 1.42, 31.78], [-7.13, 2.33, 29.69], [-6.89, 0.86, 27.67], [-7.33, 3.9, 37.93], [-6.24, 4.85, 35.88], [-5.99, 3.43, 33.84], [-7.38, 3.77, 31.78], [-6.3, 4.68, 29.72], [-6.05, 3.25, 27.67], [-2.37, 5.08, 37.93], [-1.29, 6.03, 35.88], [-1.04, 4.61, 33.84], [-2.44, 4.95, 31.79], [-1.35, 5.87, 29.75], [-1.09, 4.47, 27.75], [-1.55, 0.96, 37.93], [-0.47, 1.9, 35.88], [-0.21, 0.49, 33.84], [-1.6, 0.83, 31.79], [-0.52, 1.74, 29.74], [-0.28, 0.29, 27.66], [-0.72, 3.31, 37.93], [-8.72, 4.26, 35.88], [-8.46, 2.85, 33.84], [-0.78, 3.18, 31.79], [-8.77, 4.1, 29.74], [-8.56, 2.66, 27.68], [-4.02, 0.37, 37.93], [-2.94, 1.31, 35.88], [-2.69, 6.38, 33.84], [-4.09, 0.23, 31.79], [-3.01, 1.14, 29.77], [-2.74, 6.21, 27.66], [-3.2, 2.72, 37.93], [-2.12, 3.67, 35.88], [-1.86, 2.26, 33.84], [-3.26, 2.59, 31.79], [-2.18, 3.51, 29.74], [-1.94, 2.02, 27.76]], "relaxed_positions_A": [[-6.06, 0.01, 6.87], [-6.05, 3.24, 8.27], [-4.54, 0.0, 8.02], [-4.54, 2.02, 8.07], [-4.54, 4.47, 8.06], [-6.06, 6.48, 9.43], [-6.05, 3.25, 10.18], [-6.05, 0.0, 11.4], [-4.54, 3.24, 11.48], [-4.54, 5.2, 11.44], [-4.54, 1.29, 11.43], [-6.05, 3.24, 12.73], [-6.05, 0.0, 13.41], [-6.05, 3.24, 14.69], [-4.54, 0.0, 14.69], [-4.54, 1.96, 14.69], [-4.54, 4.52, 14.69], [-6.05, 0.0, 15.97], [-6.05, 3.24, 16.66], [-6.05, 0.0, 17.94], [-4.54, 3.24, 17.94], [-4.54, 5.21, 17.94], [-4.54, 1.28, 17.94], [-6.05, 3.24, 19.22], [-6.05, 0.0, 19.9], [-6.05, 3.24, 21.18], [-4.54, 6.49, 21.19], [-4.54, 1.96, 21.18], [-4.54, 4.53, 21.18], [-6.05, 6.48, 22.49], [-6.05, 3.25, 23.13], [-6.05, 0.0, 24.47], [-4.54, 3.24, 24.43], [-4.54, 5.23, 24.48], [-4.54, 1.26, 24.49], [-6.05, 3.24, 25.64], [-3.03, 0.01, 6.87], [-3.02, 3.24, 8.27], [-1.52, 0.0, 8.02], [-1.51, 2.02, 8.07], [-1.51, 4.47, 8.06], [-3.03, 6.48, 9.43], [-3.03, 3.25, 10.18], [-3.03, 0.0, 11.4], [-1.51, 3.24, 11.48], [-1.51, 5.2, 11.44], [-1.51, 1.29, 11.43], [-3.03, 3.24, 12.73], [-3.03, 0.0, 13.41], [-3.03, 3.24, 14.69], [-1.51, 0.0, 14.69], [-1.51, 1.96, 14.69], [-1.51, 4.52, 14.69], [-3.03, 0.0, 15.97], [-3.03, 3.24, 16.66], [-3.03, 0.0, 17.94], [-1.51, 3.24, 17.94], [-1.51, 5.21, 17.94], [-1.51, 1.28, 17.94], [-3.03, 3.24, 19.22], [-3.03, 0.0, 19.9], [-3.03, 3.24, 21.18], [-1.51, 6.49, 21.19], [-1.51, 1.96, 21.18], [-1.51, 4.53, 21.18], [-3.03, 6.48, 22.49], [-3.02, 3.24, 23.14], [-3.03, 6.48, 24.47], [-1.51, 3.24, 24.46], [-1.51, 5.23, 24.49], [-1.52, 1.26, 24.49], [-3.04, 3.28, 25.66], [-0.0, 0.01, 6.87], [-9.08, 3.24, 8.27], [-7.57, 0.0, 8.02], [-7.56, 2.02, 8.07], [-7.56, 4.47, 8.06], [-0.0, 6.48, 9.43], [-0.0, 3.25, 10.18], [-9.08, 0.0, 11.4], [-7.57, 3.24, 11.48], [-7.57, 5.2, 11.44], [-7.57, 1.29, 11.43], [0.0, 3.24, 12.73], [0.0, 0.0, 13.41], [0.0, 3.24, 14.69], [-7.57, 0.0, 14.69], [-7.57, 1.96, 14.69], [-7.57, 4.52, 14.69], [0.0, 0.0, 15.97], [0.0, 3.24, 16.66], [0.0, 0.0, 17.94], [-7.57, 3.24, 17.94], [-7.57, 5.21, 17.94], [-7.57, 1.28, 17.94], [0.0, 3.24, 19.22], [0.0, 0.0, 19.9], [-0.0, 3.24, 21.18], [-7.57, 0.0, 21.19], [-7.57, 1.96, 21.18], [-7.57, 4.53, 21.18], [-0.0, 6.48, 22.49], [-0.01, 3.25, 23.14], [-9.08, 0.0, 24.47], [-7.57, 3.24, 24.43], [-7.57, 5.23, 24.49], [-7.56, 1.26, 24.48], [-9.06, 3.21, 25.66], [-4.85, 4.51, 38.05], [-3.77, 5.45, 36.01], [-3.52, 4.04, 33.96], [-4.91, 4.36, 31.88], [-3.83, 5.27, 29.81], [-3.55, 3.84, 27.76], [-6.5, 6.28, 38.05], [-5.42, 0.74, 36.01], [-5.17, 5.81, 33.96], [-6.56, 6.13, 31.89], [-5.48, 0.56, 29.84], [-5.21, 5.62, 27.75], [-5.68, 2.15, 38.05], [-4.6, 3.09, 36.01], [-4.34, 1.68, 33.96], [-5.73, 2.01, 31.88], [-4.65, 2.92, 29.79], [-4.41, 1.43, 27.79], [-8.98, 5.69, 38.05], [-7.9, 0.15, 36.01], [-7.64, 5.22, 33.96], [-9.04, 5.54, 31.89], [-7.95, 6.46, 29.85], [-7.69, 5.05, 27.78], [-8.16, 1.56, 38.05], [-7.07, 2.5, 36.01], [-6.82, 1.09, 33.96], [-8.2, 1.42, 31.89], [-7.12, 2.33, 29.79], [-6.89, 0.86, 27.76], [-7.33, 3.92, 38.05], [-6.25, 4.86, 36.01], [-5.99, 3.45, 33.96], [-7.38, 3.77, 31.88], [-6.3, 4.68, 29.81], [-6.05, 3.24, 27.75], [-2.38, 5.1, 38.05], [-1.3, 6.04, 36.01], [-1.04, 4.63, 33.96], [-2.44, 4.95, 31.89], [-1.35, 5.87, 29.85], [-1.09, 4.46, 27.82], [-1.55, 0.97, 38.05], [-0.47, 1.92, 36.01], [-0.21, 0.5, 33.96], [-1.61, 0.83, 31.89], [-0.52, 1.74, 29.83], [-0.27, 0.29, 27.76], [-0.73, 3.33, 38.05], [-8.73, 4.27, 36.01], [-8.47, 2.86, 33.96], [-0.78, 3.19, 31.89], [-8.77, 4.1, 29.83], [-8.56, 2.65, 27.77], [-4.03, 0.38, 38.05], [-2.95, 1.33, 36.01], [-2.69, 6.4, 33.96], [-4.09, 0.23, 31.89], [-3.01, 1.15, 29.86], [-2.74, 6.2, 27.75], [-3.2, 2.74, 38.05], [-2.12, 3.68, 36.01], [-1.87, 2.27, 33.96], [-3.26, 2.6, 31.89], [-2.17, 3.51, 29.83], [-1.94, 2.02, 27.83]], "largest_force_eV_per_A": 0.028}, "notes_on_the_results": {"known_limit": "Against measurements of liquid metals on crystals with a gap, this method's works of separation did worse than predicting no change. They are those of ideal, clean faces, and can be many times the measured ones, above all on diamond, SiC and nitrides. "}, "run_times": ["structure search with the learned potential PET-MAD and D3 (174 atoms): 281 s on 16 vCPUs (AMD EPYC).", "r²SCAN+rVV10 potentials and edges of a bulk crystal in our DFT code (6 atoms): 3 s on 16 vCPUs (AMD EPYC).", "HSE06 band edges of a bulk crystal in our DFT code (6 atoms): 5 s on 16 vCPUs (Intel Xeon).", "r²SCAN+rVV10 relaxation of a slab in our DFT code, 3 runs (66 to 174 atoms): 73 to 756 s each on 16 vCPUs (AMD EPYC).", "r²SCAN+rVV10 single point of a slab in our DFT code, 3 runs (66 to 174 atoms): 126 to 855 s each on 16 vCPUs (AMD EPYC, Intel Xeon)."]}